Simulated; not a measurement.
{"property": "local vibrational modes of a defect", "host": "wurtzite GaN", "formula": "GaN", "defect": "Al on a site of Ga paired with an interstitial H", "symbol": "Al_Ga–H_i", "charge": "+1", "space_group_of_the_host": "P6_3mc", "series": ["Local modes of an interstitial H paired with another defect, in wurtzite GaN", "Local modes of Al_Ga–H_i in wurtzite GaN, by charge", "Local modes of Al_Ga–H_i(+1) across hosts"], "method": "Every value is calculated by DFT, and not measured, in the plane-wave PAW program VASP 6.6.1, and is in the meta-GGA r²SCAN unless it's under another method's name. The cell has 72 sites, on the lattice of r²SCAN in our DFT code, with one mean-value k-point, a cutoff of 500 eV and the PAW files Al, Ga_d_GW, H_GW and N_GW_new. Its charge has a uniform background, and its forces no correction for that. Each run began with a rough one in PBEsol, from neutral atoms, whose mismatch in charge can set off a BRMIX warning there. The form and spin that it starts from were the lowest at this charge in HSE06, in a search of many sites, shapes and spins in our DFT code, on an earlier build, in which this charge is stable for some Fermi levels. That leaves out states whose carrier spreads into the host's bands. Such a search misses a lower form in about 4% of cases. r²SCAN relaxed that start, and moved each light atom (H#1 and Al#2) by ±0.02 Å along three axes. The other force constants began as the perfect supercell's in r²SCAN, with guessed springs for new bonds. Those that a local mode needs were then calculated, by further moves along it, until at least 95% of it lay along calculated moves. That analysis is by our own code. To compare methods, the screened hybrid HSE06 and the GGAs PBEsol and RPBE were each set to relax the defect in that cell, and to move it there along the highest of those modes, up to three (only the highest of a degenerate set), allowing for a small change in their shape. All keep that one lattice. Each method's own would change its values. A stretch's anharmonic levels solve Schrödinger's equation on r²SCAN's curve along that mode alone. That leaves out its coupling to bends, rotation and the neighbours' own motion, which matters most for H between two atoms or in a strong hydrogen bond. There is no dispersion term, spin–orbit coupling, temperature or zero-point expansion of the lattice.", "lab_check": "For modes of H, r²SCAN passed a check against 43 measured lines, mostly stretches, in Si, Ge, III–V and II–VI compounds and oxides. Taking the anharmonic fundamental where one is given, it was 3.3% off on average and 12% at worst, and its changes between defects in one host were 15% off, with the right sign in all 61 that were over 3%. Ten of those stretches have only a harmonic value, which was 5% too high on average. With the same anharmonic shifts, HSE06 was about 4% off (mostly too high), PBEsol 6% (mostly too low) and RPBE 3%. For modes of heavier atoms, r²SCAN passed a check against 45 measured lines in semiconductors, with none in an oxide. It found no mode for one. Its harmonic values of the rest were 2.0% off on average and 9% at worst, and its changes between defects in one host were 8% off, with the right sign in 269 of the 270 that were over 3%. HSE06 was about 2% off, and PBEsol and RPBE 3 to 4% too low. Over both H and heavier atoms, 45 isotope shifts were 4.6% off. Most of the measured lines were read in abstracts, reviews and tables, and no mode in a gap of the host's bands was among them.", "known_error": "In 95 defects in oxides, nitrides and other crystals with wide gaps, a cell of about twice this size changed local modes by 0.5% on average and 2.6% at most, but for one that relaxed otherwise. A 2×2×2 k-mesh changed those of about 120 defects by 0.2% on average and 3% at most. Harder PAW files at 950 eV changed 115 defects' modes by 0.5% on average and 7% at most. Moving every atom changed three defects' by at most 0.2%. A mode near a band's edge can count as local in one cell and not in another, and one can be missed if it's weakly localised, above all in a gap, or if it lies mostly on a displaced neighbour. Under 1,000 cm⁻¹ HSE06's values, which come from its forces, are now and then rough. ", "definitions": "A local mode here lies outside the perfect crystal's phonon bands (over 1% above their top, or in a gap and 2.5% clear of them), and has at least 30% of its kinetic energy on the light atoms and their neighbours. The defect's other atoms may have modes of their own, which are given apart, and only where they were calculated and lie over 2% above the bands. The point group is that of the atoms within about 3 Å of the defect, to 0.05 Å. Modes that it makes degenerate are given as one, at their mean, since the cell's shape and its k-points can split them, and can lower the point group too. Wavenumbers are harmonic unless they're called anharmonic, and are for each element's commonest isotope. Whether a mode shows in infrared absorption or Raman scattering isn't calculated. A light atom's force constants and own wavenumbers are with every other atom held, along its three principal axes, and aren't lines of a spectrum. Its quartiles are those of the wavenumbers among which its kinetic energy along that axis is shared once all atoms move. Inside the host's bands these are rough, since they rest mostly on the perfect crystal's force constants, and are no sharp lines. A small v is a vacancy.", "structure_in_r²SCAN": {"shape": "One H lies between the sites, with 1 N at 1.01 Å. One Al lies on a 4-fold site of Ga, with 4 N at 1.88 to 1.90 Å and 1 H at 2.34 Å. Those two atoms are 2.34 Å apart. Of the host's other atoms, these have drawn apart: Ga–N from 1.95 to 2.93 Å.", "point_group": "Cs", "atoms_Å": {"H#1": "0.000 0.000 0.000", "Al#2": "-0.007 1.835 1.453", "N#3": "-0.008 -0.009 1.011", "N#4": "1.531 2.661 0.761", "N#5": "-1.544 2.669 0.761", "N#6": "-0.009 1.785 3.336", "Ga#7": "-0.010 -0.071 -1.914", "N#8": "-0.007 -0.065 -4.365", "N#9": "1.621 -1.005 -1.907", "N#10": "-0.008 1.810 -1.908", "Ga#11": "-3.163 1.775 1.378", "Ga#12": "3.164 1.777 1.373"}, "largest_force_left_eV/Å": 0.006}, "electrons_in_r²SCAN": {"net_spin_μB": 0, "least_gap_within_one_spin_at_the_k_point_eV": 3.6, "energies_of_other_net_spins_above_it_unrelaxed_eV": {"2 μB": 3.55}}, "top_of_the_host's_phonon_bands_in_r²SCAN": "742 cm⁻¹, from the force constants of a perfect cell of 156 sites. Those lack the long-range field of the longest longitudinal optical waves, which may lie higher, or in a gap. Without that field a gap among the optical bands can also close, and a mode in it then isn't listed.", "local_modes": [{"r²SCAN_wavenumber_cm⁻¹": 3549, "degeneracy": 1, "lies": "378% above the host's phonon bands", "motion": "It mainly stretches N#3–H#1.", "shares_of_its_kinetic_energy": {"H#1": 0.94, "N#3": 0.06}, "moves_for_a_longest_of_1": {"H#1": "0.01 0.00 -1.00", "N#3": "0.00 0.00 0.07"}, "changes_of_bonds_with_those_moves": {"H#1–N#3": 1.07, "H#1–Ga#7": -1.0, "H#1–Al#2": 0.62}, "direction_of_H#1's_move": "0° from the c axis", "isotopes_in_r²SCAN": [{"change": "D in place of H at H#1", "wavenumber_cm⁻¹": 2582, "shift_cm⁻¹": -967.2, "ratio_of_H's_to_D's": 1.375}, {"change": "¹⁵N in place of ¹⁴N at N#3", "wavenumber_cm⁻¹": 3542, "shift_cm⁻¹": -6.7}], "anharmonic_in_r²SCAN": {"fundamental_cm⁻¹": 3432, "change_from_the_harmonic_%": -3.3, "first_overtone_cm⁻¹": 6756, "fundamental_with_D_cm⁻¹": 2519, "ratio_of_H's_to_D's": 1.362, "change_in_N#3–H#1_in_Å_and_energy_in_eV": ["-0.256 2.632", "-0.128 0.473", "0.000 0.000", "0.128 0.277", "0.256 0.888", "0.384 1.660"]}, "by_method_cm⁻¹": {"r²SCAN": 3549, "HSE06": 3637, "PBEsol": 3441, "RPBE": 3516}, "methods'_range_as_%_of_their_mean": 5.5}, {"r²SCAN_wavenumber_cm⁻¹": 758, "degeneracy": 1, "lies": "2% above the host's phonon bands, but so near them that the longest longitudinal optical waves, which the cell lacks, may reach it", "shares_of_its_kinetic_energy": {"N#10": 0.35, "N#3": 0.11, "Al#2": 0.07, "N#6": 0.05, "H#1": 0.04, "N#4": 0.02, "Ga#7": 0.02}, "moves_for_a_longest_of_1": {"H#1": "-0.04 -1.00 0.01", "Al#2": "-0.03 -0.17 0.17", "N#3": "0.02 0.42 0.01", "N#4": "0.04 0.07 -0.18", "N#5": "0.03 0.08 -0.16", "N#6": "0.02 0.12 -0.25", "Ga#7": "0.00 -0.09 0.00", "N#8": "0.01 -0.02 -0.05", "N#9": "0.06 0.01 0.02", "N#10": "0.02 0.70 0.31"}, "changes_of_bonds_with_those_moves": {"Al#2–N#4": 0.29, "Al#2–N#5": 0.18, "Al#2–N#6": -0.43, "Al#2–N#3": -0.54, "H#1–Al#2": 0.75}, "isotopes_in_r²SCAN": [{"change": "D in place of H at H#1", "wavenumber_cm⁻¹": 754, "shift_cm⁻¹": -3.7, "ratio_of_H's_to_D's": 1.005}, {"change": "¹⁵N in place of ¹⁴N at N#10", "wavenumber_cm⁻¹": 753, "shift_cm⁻¹": -5.5}], "by_method_cm⁻¹": {"r²SCAN": 758, "HSE06": 762, "PBEsol": 733, "RPBE": 744}, "methods'_range_as_%_of_their_mean": 3.9}, {"r²SCAN_wavenumber_cm⁻¹": 514, "degeneracy": 1, "lies": "in the gap between the host's phonon bands, from 342 to 538 cm⁻¹", "shares_of_its_kinetic_energy": {"H#1": 0.23, "N#9": 0.2, "N#3": 0.11, "Ga#7": 0.03, "N#8": 0.03}, "moves_for_a_longest_of_1": {"H#1": "1.00 -0.06 0.03", "N#3": "0.18 -0.01 0.03", "N#8": "0.08 0.00 -0.02", "N#9": "-0.05 0.03 0.24"}, "direction_of_H#1's_move": "88° from the c axis", "isotopes_in_r²SCAN": [{"change": "D in place of H at H#1", "no_value": "It then mixes with other modes, or no longer counts as local."}], "by_method_cm⁻¹": {"r²SCAN": 514, "HSE06": 508, "PBEsol": 497, "RPBE": 501}, "methods'_range_as_%_of_their_mean": 3.3}, {"r²SCAN_wavenumber_cm⁻¹": 506, "degeneracy": 1, "lies": "in the gap between the host's phonon bands, from 342 to 538 cm⁻¹", "motion": "It's mostly a motion of other atoms, with under a tenth of its kinetic energy on H#1 and Al#2.", "shares_of_its_kinetic_energy": {"N#3": 0.38, "N#8": 0.29, "H#1": 0.07}, "moves_for_a_longest_of_1": {"H#1": "-0.23 -0.81 0.55", "N#3": "-0.03 -0.14 0.60", "N#4": "-0.02 -0.06 -0.06", "N#5": "0.03 -0.06 -0.06", "N#6": "0.00 0.12 -0.06", "N#8": "0.00 0.01 -0.53", "N#9": "-0.08 0.03 -0.02", "N#10": "0.00 -0.08 -0.09"}, "changes_of_bonds_with_those_moves": {"H#1–Ga#7": 0.56, "H#1–Al#2": 0.26}, "isotopes_in_r²SCAN": [{"change": "D in place of H at H#1", "no_value": "It then mixes with other modes, or no longer counts as local."}]}, {"r²SCAN_wavenumber_cm⁻¹": 397, "degeneracy": 1, "lies": "in the gap between the host's phonon bands, from 342 to 538 cm⁻¹", "shares_of_its_kinetic_energy": {"Al#2": 0.49, "N#4": 0.08, "Ga#12": 0.07, "Ga#11": 0.07, "N#5": 0.06}, "moves_for_a_longest_of_1": {"H#1": "0.05 0.01 -0.01", "Al#2": "-1.00 -0.07 0.03", "N#3": "-0.16 -0.04 -0.02", "N#4": "-0.50 -0.20 0.15", "N#5": "-0.45 0.16 -0.13", "N#6": "-0.14 -0.01 0.02", "N#9": "0.00 0.01 0.05", "Ga#11": "0.23 0.04 -0.02", "Ga#12": "0.24 -0.05 0.03"}, "changes_of_bonds_with_those_moves": {"Al#2–N#4": 0.31, "Al#2–N#5": -0.28}, "direction_of_Al#2's_move": "88° from the c axis"}, {"r²SCAN_wavenumber_cm⁻¹": 391, "degeneracy": 1, "lies": "in the gap between the host's phonon bands, from 342 to 538 cm⁻¹", "shares_of_its_kinetic_energy": {"Al#2": 0.46, "N#3": 0.07, "N#5": 0.04, "N#4": 0.03, "N#6": 0.03}, "moves_for_a_longest_of_1": {"H#1": "-0.02 -0.17 0.15", "Al#2": "-0.07 0.89 -0.45", "N#3": "-0.02 0.49 0.18", "N#4": "0.18 0.25 -0.16", "N#5": "-0.24 0.30 -0.18", "N#6": "-0.01 0.16 -0.29", "Ga#7": "0.00 0.01 -0.07", "N#10": "0.00 -0.01 0.08", "Ga#11": "0.06 0.03 -0.01"}, "changes_of_bonds_with_those_moves": {"H#1–Ga#7": 0.21, "Al#2–N#4": -0.18, "Al#2–N#5": -0.22, "Al#2–N#6": 0.18, "Al#2–N#3": 0.24, "H#1–Al#2": 0.45}, "direction_of_Al#2's_move": "63° from the c axis"}], "light_atoms_in_r²SCAN": [{"atom": "H#1", "neighbours_Å": {"N#3": 1.011, "Ga#7": 1.915}, "angle_between_them_°": 177, "principal_axes": [{"axis": "-0.01 0.00 1.00", "force_constant_eV/Å²": 44.1, "own_wavenumber_cm⁻¹": 3449, "quartiles_cm⁻¹": [3550, 3550, 3550]}, {"axis": "-1.00 -0.03 -0.01", "force_constant_eV/Å²": 1.22, "own_wavenumber_cm⁻¹": 574, "quartiles_cm⁻¹": [510, 530, 660]}, {"axis": "-0.03 1.00 0.00", "force_constant_eV/Å²": 1.09, "own_wavenumber_cm⁻¹": 541, "quartiles_cm⁻¹": [490, 550, 590]}], "harmonic_zero_point_energy_saved_by_D_meV": 80}, {"atom": "Al#2", "neighbours_Å": {"N#4": 1.878, "N#5": 1.88, "N#6": 1.884, "N#3": 1.897, "H#1": 2.341}, "principal_axes": [{"axis": "-0.27 -0.78 0.56", "force_constant_eV/Å²": 22.9, "own_wavenumber_cm⁻¹": 481, "quartiles_cm⁻¹": [390, 390, 630]}, {"axis": "-0.96 0.23 -0.15", "force_constant_eV/Å²": 22.6, "own_wavenumber_cm⁻¹": 477, "quartiles_cm⁻¹": [390, 400, 640]}, {"axis": "0.01 0.58 0.82", "force_constant_eV/Å²": 21.3, "own_wavenumber_cm⁻¹": 463, "quartiles_cm⁻¹": [260, 350, 610]}]}], "bonds_by_method_Å": {"H#1–N#3": {"r²SCAN": 1.011, "HSE06": 1.007, "PBEsol": 1.024, "RPBE": 1.015}, "mean from Al#2 to N#4, N#5, N#6 and N#3": {"r²SCAN": 1.885, "HSE06": 1.888, "PBEsol": 1.893, "RPBE": 1.883}}, "host_crystal": {"primitive_cell_Å": ["3.1839 0.0000 0.0000", "-1.5920 2.7574 0.0000", "0.0000 0.0000 5.1846"], "supercell_matrices": {"72 sites": [[-2, 1, 1], [2, -1, 1], [3, 3, 1]]}}, "run_times": ["r²SCAN relaxation, force constants and local modes, in VASP, in the small cell (73 atoms): 5,319 s on 16 vCPUs (AMD EPYC).", "HSE06 relaxation and displacements, in VASP, in the small cell (73 atoms): 2,722 s on 32 vCPUs (Intel Xeon).", "PBEsol relaxation and displacements, in VASP, in the small cell (73 atoms): 443 s on 16 vCPUs (Intel Xeon).", "RPBE relaxation and displacements, in VASP, in the small cell (73 atoms): 489 s on 16 vCPUs (Intel Xeon).", "r²SCAN single point at another spin, in VASP, in the small cell (73 atoms): 227 s on 16 vCPUs (AMD EPYC)."]}